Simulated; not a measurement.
{"material": "Pbam Pb₃O₄(100) on Fm-3m Mg₂Sn(110)", "family": "junctions of semiconductors and insulators", "design": {"substrate": "Mg2Sn", "film": "Pb3O4", "fit": 1}, "method": "One abrupt interface between two stoichiometric slabs in vacuum, at 0 K, with the film strained to the substrate. Indices are on the axes of each space group's standard setting. Each crystal was relaxed beforehand in r²SCAN+rVV10 in VASP. The learned potential PET-MAD ranked its faces and endings, and with D3 chose the arrangement, and but for magnetic metals and some other magnets set the film's thinning and inner displacements and each slab's far face, which DFT holds as they are. r²SCAN+rVV10 in our DFT code (PAW, 480 eV, dipole correction) relaxed up to 6 Å on each side of the interface, and the same atoms of each slab alone, for up to three pairs of endings. The values are those of the pair with the highest work of separation less the cost of its two cuts, which is the potential's less what the bare slabs gain in DFT. Band edges are those of the unstrained bulk crystals in HSE06, plus any spin–orbit shift from r²SCAN in VASP, lined up by the atoms' potentials in each slab's middle, and followed to the interface along any field there.", "check_against_measurements": {"summary": "The valence offsets were compared with published measurements on 103 pairs, whatever face was measured, and the conduction offsets on 40, many of them derived from measured gaps. They were 0.91 and 0.93 eV off (root mean square). Half of the valence offsets were within 0.38 eV, but 19 missed by over 1 eV, and the worst by 3.9 eV. Sorted afterwards, those with a face that is said to be made neutral by a partly filled plane, or with a warning of a field, did no better than predicting no change, and those with a gap of over 6 eV were about 1.2 eV off. The work and the dipole are unchecked. About a fifth of the library was added after this comparison: most of its magnets, ordered alloys and semimetals, every crystal of over 24 atoms, and those with Pr, Nd or a noble gas.", "properties": {"valence offset": {"bar": "missed, with a mean error in a change of 0.92 eV, against a bar of 0.35 and 1.76 for predicting no change", "least_change_taken_as_resolved": "0.95 eV"}, "conduction offset": {"bar": "missed, with a mean error in a change of 0.70 eV, against a bar of 0.35 and 1.42 for predicting no change", "least_change_taken_as_resolved": "0.95 eV"}}}, "known_limit": "Our DFT code often warns that a k-mesh, which is shifted off Γ, lacks the crystal's symmetry. For 107 bulk crystals with that warning, the HSE06 gaps were within 0.1 eV of VASP's. Its effect on the slabs is untested.", "warnings": ["Nothing tests how far the two crystals would react in time, or whether this interface could be grown. Other faces, endings or oxygen contents can give very different values."], "caution": "Some of these results are doubtful; see the notes after them.", "substrate": {"formula": "Mg2Sn", "space_group": "Fm-3m", "lattice_lengths_A": [6.737, 6.737, 6.737], "face": "(110)", "cells_in_the_ending": 1, "outer_planes_before_relaxing": "Mg₂Sn, Mg₂Sn at 2.4 Å", "on_the_relaxed_bare_face": "each element's outermost atom lies at a depth of 0.0 Å for Sn and 0.3 Å for Mg", "hse06_gap_eV": 0.04, "r2scan_rvv10_gap_without_spin_orbit_coupling_eV": 0.2, "spin_orbit_coupling_included": true, "bare_ionisation_energy_eV": 3.9, "bare_electron_affinity_eV": 3.86}, "film": {"formula": "Pb3O4", "space_group": "Pbam", "lattice_lengths_A": [6.808, 9.883, 3.439], "face": "(100)", "cells_in_the_ending": 1, "outer_planes_before_relaxing": "O₂, Pb₃ at 1.1 Å, O₂ at 2.2 Å", "on_the_relaxed_bare_face": "each element's outermost atom lies at a depth of 0.0 Å for O and 1.0 Å for Pb", "note": "The lattice lengths are the unstrained crystal's, and the bare levels the strained film's.", "hse06_gap_eV": 1.74, "r2scan_rvv10_gap_without_spin_orbit_coupling_eV": 1.23, "spin_orbit_coupling_included": true, "bare_ionisation_energy_eV": 6.65, "bare_electron_affinity_eV": 4.91}, "fit": "2 cells of Pb₃O₄(100) on 2 of Mg₂Sn(110), with [001] along [001], in 64.2 Å² and 158 atoms; the film is strained by −2.0% and −3.6% in the plane and +1.7% along its normal", "values": {"valence_offset_eV": -2.05, "conduction_offset_eV": -0.35, "work_of_separation_J_per_m2": 2.06, "shortest_distance_across_A": 1.93, "interface_dipole_eV": 0.7, "alignment": "a broken gap (type III), with the lower conduction edge in Pb₃O₄ and the higher valence edge in Mg₂Sn"}, "standard_errors": {"valence_offset_eV": 0.2, "conduction_offset_eV": 0.2, "interface_dipole_eV": 0.2}, "definitions": {"valence_offset_eV": "The film's valence edge less the substrate's.", "conduction_offset_eV": "The film's conduction edge less the substrate's.", "work_of_separation_J_per_m2": "The energy to part the interface into two relaxed slabs, with the film still strained.", "shortest_distance_across_A": "The shortest distance between an atom of the substrate and one of the film.", "interface_dipole_eV": "How far joining raises the film's levels against the substrate's, from where a common vacuum level puts them.", "standard_errors": "Rough allowances for tied endings, a field in a slab, charge in r²SCAN's bands or a semimetal's gap on the k-mesh. They aren't statistical, and leave out the method's own error."}, "search": ["the learned potential PET-MAD, with D3's dispersion, relaxed 32 placings, and has a work of separation of 2.31 J/m² for this one", "Mg₂Sn ends, before relaxing and in one cell of its face, in Mg₂Sn, Mg₂Sn at 2.4 Å", "Pb₃O₄ ends, before relaxing and in one cell of its face, in O₂, Pb₃ at 1.1 Å, O₂ at 2.2 Å"], "other_endings": [], "bonding": "shortest distance across 1.93 Å (O–Mg, the film's atom first); contacts within 1.17 times their covalent radii and 0.7 Å of both atoms' shortest: O–Mg 10.9 per nm² at 1.93–2.04 Å, O–Sn 3.1 per nm² at 2.05–2.07 Å", "structure": {"cell_A": [[0.0, 6.737, 0.0], [-9.528, 0.0, 0.0], [0.0, 0.0, 60.48]], "symbols": "Mg Mg Sn Mg Mg Sn Mg Mg Sn Mg Mg Sn Mg Mg Sn Mg Mg Sn Mg Mg Sn Mg Mg Sn Mg Mg Sn Mg Mg Sn Mg Mg Sn Mg Mg Sn Mg Mg Sn Mg Mg Sn Mg Mg Sn Mg Mg Sn Mg Mg Sn Mg Mg Sn Mg Mg Sn Mg Mg Sn O O Pb Pb Pb O O O O Pb Pb Pb O O O O Pb Pb Pb O O O O Pb Pb Pb O O O O Pb Pb Pb O O O O Pb Pb Pb O O O O Pb Pb Pb O O O O Pb Pb Pb O O O O Pb Pb Pb O O O O Pb Pb Pb O O O O Pb Pb Pb O O O O Pb Pb Pb O O O O Pb Pb Pb O O O O Pb Pb Pb O O", "substrate_atoms": 60, "positions_from_the_learned_potential_A": [[-4.76, 4.91, 7.14], [-4.76, 1.83, 7.14], [-2.38, 3.37, 6.85], [-2.38, 1.73, 9.32], [-2.38, 5.0, 9.32], [-4.77, 0.0, 9.35], [-4.76, 5.05, 11.74], [-4.76, 1.68, 11.74], [-2.38, 3.37, 11.74], [-2.38, 1.68, 14.12], [-2.38, 5.05, 14.12], [-4.76, 0.0, 14.12], [-4.76, 5.05, 16.51], [-4.76, 1.68, 16.51], [-2.38, 3.37, 16.51], [-2.38, 1.68, 18.89], [-2.38, 5.05, 18.89], [-4.76, 0.0, 18.89], [-4.76, 5.05, 21.27], [-4.76, 1.68, 21.27], [-2.38, 3.37, 21.27], [-2.38, 1.68, 23.65], [-2.38, 5.05, 23.65], [-4.76, 0.0, 23.65], [-4.78, 4.82, 25.81], [-4.8, 1.83, 25.91], [-2.36, 3.38, 26.15], [-2.27, 1.45, 28.27], [-2.23, 5.07, 28.8], [-4.87, 6.6, 27.88], [-9.53, 4.91, 7.14], [-9.53, 1.83, 7.14], [-7.14, 3.37, 6.85], [-7.15, 1.73, 9.32], [-7.14, 5.0, 9.32], [-0.0, 0.0, 9.35], [0.0, 5.05, 11.74], [0.0, 1.68, 11.74], [-7.15, 3.37, 11.74], [-7.15, 1.68, 14.12], [-7.15, 5.05, 14.12], [0.0, 0.0, 14.12], [0.0, 5.05, 16.51], [0.0, 1.68, 16.51], [-7.15, 3.37, 16.51], [-7.15, 1.68, 18.89], [-7.15, 5.05, 18.89], [0.0, 0.0, 18.89], [0.0, 5.05, 21.27], [0.0, 1.68, 21.27], [-7.15, 3.37, 21.27], [-7.15, 1.68, 23.65], [-7.15, 5.05, 23.65], [0.0, 0.0, 23.65], [-9.52, 5.11, 26.13], [-9.46, 1.63, 26.09], [-7.19, 3.38, 26.01], [-7.21, 1.67, 28.67], [-7.28, 4.9, 28.74], [-9.47, 0.02, 28.44], [-4.09, 6.38, 53.63], [-7.0, 4.7, 53.52], [-2.03, 6.38, 52.51], [-5.05, 4.7, 52.68], [-8.01, 6.39, 52.45], [-3.17, 4.7, 51.5], [-5.93, 6.38, 51.45], [-1.16, 6.38, 50.23], [-7.94, 4.7, 50.13], [-3.34, 6.38, 49.13], [-0.28, 4.7, 49.09], [-6.76, 6.39, 49.07], [-2.16, 4.7, 48.06], [-8.95, 6.39, 47.97], [-4.19, 6.39, 46.77], [-6.93, 4.69, 46.68], [-2.02, 6.38, 45.69], [-5.05, 4.7, 45.64], [-8.09, 6.38, 45.59], [-3.18, 4.7, 44.6], [-5.92, 6.38, 44.51], [-1.16, 6.38, 43.31], [-7.94, 4.7, 43.22], [-3.33, 6.39, 42.23], [-0.29, 4.7, 42.18], [-6.78, 6.38, 42.13], [-2.16, 4.7, 41.14], [-8.95, 6.39, 41.05], [-4.19, 6.39, 39.85], [-6.93, 4.69, 39.76], [-2.02, 6.38, 38.77], [-5.05, 4.7, 38.72], [-8.09, 6.38, 38.67], [-3.18, 4.7, 37.68], [-5.92, 6.38, 37.59], [-1.16, 6.38, 36.39], [-7.94, 4.7, 36.3], [-3.41, 6.17, 34.82], [-0.29, 4.72, 35.28], [-6.72, 6.4, 35.38], [-1.89, 4.8, 33.76], [-8.92, 6.42, 34.12], [-4.05, 6.42, 32.57], [-6.92, 4.66, 32.63], [-1.91, 6.33, 31.67], [-5.0, 4.68, 31.35], [-8.18, 6.36, 31.99], [-2.3, 4.43, 30.62], [-6.38, 6.64, 29.23], [-4.09, 3.01, 53.63], [-7.0, 1.33, 53.52], [-2.03, 3.01, 52.51], [-5.05, 1.33, 52.68], [-8.01, 3.02, 52.45], [-3.17, 1.33, 51.5], [-5.93, 3.02, 51.45], [-1.16, 3.02, 50.23], [-7.94, 1.33, 50.13], [-3.34, 3.01, 49.13], [-0.28, 1.34, 49.09], [-6.76, 3.02, 49.07], [-2.16, 1.33, 48.06], [-8.95, 3.02, 47.97], [-4.19, 3.02, 46.77], [-6.93, 1.32, 46.68], [-2.02, 3.01, 45.69], [-5.05, 1.33, 45.64], [-8.09, 3.01, 45.59], [-3.18, 1.33, 44.6], [-5.92, 3.01, 44.51], [-1.16, 3.01, 43.31], [-7.94, 1.33, 43.22], [-3.33, 3.02, 42.23], [-0.29, 1.33, 42.18], [-6.78, 3.02, 42.13], [-2.16, 1.33, 41.14], [-8.95, 3.02, 41.05], [-4.19, 3.02, 39.85], [-6.93, 1.32, 39.76], [-2.02, 3.01, 38.77], [-5.05, 1.33, 38.72], [-8.09, 3.01, 38.67], [-3.18, 1.33, 37.68], [-5.92, 3.01, 37.59], [-1.16, 3.01, 36.39], [-7.94, 1.33, 36.3], [-3.39, 2.85, 35.78], [-0.31, 1.3, 35.31], [-6.8, 3.02, 35.16], [-2.28, 1.31, 34.37], [-8.98, 2.99, 34.17], [-4.22, 3.1, 32.76], [-6.9, 1.36, 32.48], [-2.04, 2.94, 32.39], [-4.97, 1.42, 31.39], [-8.23, 3.04, 31.7], [-3.26, 0.02, 29.12], [-7.04, 3.26, 29.73]], "relaxed_positions_A": [[-4.76, 4.91, 7.14], [-4.76, 1.83, 7.14], [-2.38, 3.37, 6.85], [-2.38, 1.73, 9.32], [-2.38, 5.0, 9.32], [-4.77, 0.0, 9.35], [-4.76, 5.05, 11.74], [-4.76, 1.68, 11.74], [-2.38, 3.37, 11.74], [-2.38, 1.68, 14.12], [-2.38, 5.05, 14.12], [-4.76, 0.0, 14.12], [-4.76, 5.05, 16.51], [-4.76, 1.68, 16.51], [-2.38, 3.37, 16.51], [-2.38, 1.68, 18.89], [-2.38, 5.05, 18.89], [-4.76, 0.0, 18.89], [-4.76, 5.05, 21.27], [-4.76, 1.68, 21.27], [-2.38, 3.37, 21.27], [-2.38, 1.68, 23.65], [-2.38, 5.05, 23.65], [-4.76, 0.0, 23.65], [-4.78, 4.84, 25.86], [-4.8, 1.82, 25.94], [-2.34, 3.38, 26.18], [-2.24, 1.47, 28.35], [-2.23, 5.04, 28.76], [-4.82, 6.62, 27.98], [-9.53, 4.91, 7.14], [-9.53, 1.83, 7.14], [-7.14, 3.37, 6.85], [-7.15, 1.73, 9.32], [-7.14, 5.0, 9.32], [-0.0, 0.0, 9.35], [0.0, 5.05, 11.74], [0.0, 1.68, 11.74], [-7.15, 3.37, 11.74], [-7.15, 1.68, 14.12], [-7.15, 5.05, 14.12], [0.0, 0.0, 14.12], [0.0, 5.05, 16.51], [0.0, 1.68, 16.51], [-7.15, 3.37, 16.51], [-7.15, 1.68, 18.89], [-7.15, 5.05, 18.89], [0.0, 0.0, 18.89], [0.0, 5.05, 21.27], [0.0, 1.68, 21.27], [-7.15, 3.37, 21.27], [-7.15, 1.68, 23.65], [-7.15, 5.05, 23.65], [0.0, 0.0, 23.65], [-9.51, 5.11, 26.11], [-9.48, 1.62, 26.08], [-7.19, 3.37, 26.05], [-7.18, 1.67, 28.67], [-7.24, 4.91, 28.73], [-9.46, -0.01, 28.42], [-4.07, 6.38, 53.66], [-6.98, 4.7, 53.56], [-2.02, 6.38, 52.54], [-5.03, 4.7, 52.71], [-7.99, 6.38, 52.48], [-3.15, 4.69, 51.53], [-5.92, 6.38, 51.48], [-1.14, 6.38, 50.26], [-7.93, 4.7, 50.16], [-3.32, 6.38, 49.16], [-0.27, 4.7, 49.12], [-6.74, 6.38, 49.1], [-2.14, 4.69, 48.09], [-8.93, 6.39, 48.0], [-4.17, 6.38, 46.8], [-6.91, 4.69, 46.71], [-2.0, 6.38, 45.72], [-5.04, 4.69, 45.67], [-8.07, 6.38, 45.62], [-3.16, 4.7, 44.63], [-5.9, 6.37, 44.54], [-1.14, 6.38, 43.34], [-7.93, 4.7, 43.25], [-3.31, 6.38, 42.26], [-0.27, 4.7, 42.21], [-6.77, 6.38, 42.16], [-2.14, 4.69, 41.17], [-8.93, 6.39, 41.08], [-4.17, 6.38, 39.88], [-6.91, 4.69, 39.79], [-2.0, 6.38, 38.8], [-5.04, 4.69, 38.75], [-8.07, 6.38, 38.7], [-3.16, 4.7, 37.71], [-5.9, 6.37, 37.62], [-1.14, 6.38, 36.42], [-7.93, 4.7, 36.33], [-3.41, 6.13, 34.73], [-0.3, 4.72, 35.27], [-6.75, 6.39, 35.37], [-1.87, 4.8, 33.69], [-8.87, 6.44, 34.15], [-4.06, 6.43, 32.53], [-6.93, 4.69, 32.6], [-1.93, 6.34, 31.55], [-5.01, 4.68, 31.33], [-8.2, 6.41, 31.99], [-2.31, 4.39, 30.59], [-6.37, 6.66, 29.32], [-4.07, 3.01, 53.66], [-6.98, 1.33, 53.56], [-2.02, 3.01, 52.54], [-5.03, 1.33, 52.71], [-7.99, 3.01, 52.48], [-3.15, 1.33, 51.53], [-5.92, 3.01, 51.48], [-1.14, 3.01, 50.26], [-7.93, 1.33, 50.16], [-3.32, 3.01, 49.16], [-0.27, 1.33, 49.12], [-6.74, 3.02, 49.1], [-2.14, 1.32, 48.09], [-8.93, 3.02, 48.0], [-4.17, 3.02, 46.8], [-6.91, 1.32, 46.71], [-2.0, 3.01, 45.72], [-5.04, 1.33, 45.67], [-8.07, 3.01, 45.62], [-3.16, 1.33, 44.63], [-5.9, 3.0, 44.54], [-1.14, 3.01, 43.34], [-7.93, 1.33, 43.25], [-3.31, 3.02, 42.26], [-0.27, 1.33, 42.21], [-6.77, 3.01, 42.16], [-2.14, 1.32, 41.17], [-8.93, 3.02, 41.08], [-4.17, 3.02, 39.88], [-6.91, 1.32, 39.79], [-2.0, 3.01, 38.8], [-5.04, 1.33, 38.75], [-8.07, 3.01, 38.7], [-3.16, 1.33, 37.71], [-5.9, 3.0, 37.62], [-1.14, 3.01, 36.42], [-7.93, 1.33, 36.33], [-3.38, 2.83, 35.74], [-0.32, 1.3, 35.33], [-6.83, 3.02, 35.13], [-2.31, 1.31, 34.38], [-8.96, 2.96, 34.18], [-4.23, 3.12, 32.8], [-6.91, 1.41, 32.47], [-2.05, 2.93, 32.36], [-4.98, 1.45, 31.4], [-8.25, 3.09, 31.67], [-3.19, 0.03, 29.25], [-7.02, 3.27, 29.74]], "largest_force_eV_per_A": 0.043}, "notes_on_the_results": {"warnings": ["r²SCAN all but closes Mg₂Sn's gap, so its edges are less sure.", "In r²SCAN's narrower gaps the two crystals' bands overlap, so charge that passes between them may make the offsets too small.", "The joined cell has rearranged, moving an atom of O in Pb₃O₄ by 2.0 Å, and another search could end elsewhere.", "The crystals have begun to react or mix, and the values include that. These atoms have lost at least half of their shortest bonds to their own crystal, and are bonded to the other: 3 O of Pb₃O₄ (from Pb to Mg)."]}, "run_times": ["structure search with the learned potential PET-MAD and D3 (158 atoms): 509 s on 16 vCPUs (AMD EPYC).", "r²SCAN+rVV10 potentials and edges of a bulk crystal in our DFT code, 2 runs (3 to 14 atoms): 4 to 8 s each on 16 vCPUs (AMD EPYC).", "HSE06 band edges of a bulk crystal in our DFT code, 2 runs (3 to 14 atoms): 6 to 11 s each on 16 vCPUs (AMD EPYC, Intel Xeon).", "r²SCAN+rVV10 relaxation of a slab in our DFT code, 3 runs (60 to 158 atoms): 97 to 445 s each on 16 vCPUs (AMD EPYC, Intel Xeon).", "r²SCAN+rVV10 single point of a slab in our DFT code, 3 runs (60 to 158 atoms): 31 to 175 s each on 16 vCPUs (AMD EPYC)."]}